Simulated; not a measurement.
{"reaction": "RuF5 + BCl3 → RuClF4 + BCl2F", "what": "Exchange of ligands in the gas: F on Ru changes places with Cl on the B of BCl3.", "about": "One reaction of two uncharged molecules in the gas. The first is a precursor for atomic layer or chemical vapour deposition, a fragment of one or the product of its earlier exchanges, and the other a co-reactant, etchant, by-product or radical that it may meet. Such reactions run where doses overlap, and are only analogues of those on a surface. The reaction was listed by rule, so the same pair may react faster in another way, and its molecules may never have been made. Each is taken as a monomer, though some, such as BH3 and many of Al's, dimerise. Formulas show which atoms are joined, and no multiple bonds.", "method": {"program": "PySCF 2.15.1, in Gaussian basis sets with density fitting. Elements beyond Kr have scalar-relativistic core potentials, and lighter ones no relativity.", "search": "The learned potential OrbMol-v2 searched each molecule's shapes, conformers and spins. It sought the path from random guesses with the bonds half made, and by drawing the free molecules together, and followed each saddle down on both sides. Isomers of one complex are taken to interconvert freely.", "structures": "The lowest few forms of each molecule and the lowest path's saddles were relaxed in ωB97X-D3(BJ), in def2-TZVP with def2-SVP on C and H. So were that path's intermediates, and the reactants' complex and the deepest one where the potential binds them by over 34 kJ/mol, in one whole spin. That functional also gave the harmonic vibrations (by finite differences), the dipoles, the Mayer bond orders and the Hirshfeld charges, whose free atoms are spherical, spin-restricted Hartree–Fock ones.", "energies": "Single points on those structures in def2-TZVPD, with no counterpoise correction. ωB97M-V is the main method, and each molecule has the spin that is lowest in it. Open shells are unrestricted, and so is a singlet saddle, pair's complex or molecule with a partly filled d shell, where ωB97X-D3(BJ) finds that lower. Those states were tested for stability only in that functional, from which the others start. The d⁰ molecules of Cr, Ru and Os were tested too, unless a doubt says otherwise, but are taken as open shells only where all four functionals prefer that by 8 kJ/mol or more, since exact exchange favours it. Other singlet molecules are restricted and untested. r²SCAN has no exact exchange, and usually puts barriers too low. Spin–orbit coupling is left out, but for the levels of free O, OH and halogen atoms, which are from separate first-order PBE0 runs in our DFT code.", "CCSD(T)": "On restricted Hartree–Fock orbitals with a frozen core, in def2-TZVPP, plus MP2's change on going to def2-QZVPP. It isn't extrapolated to a complete basis. Transition metals' outer s and p shells, and the d shells of Ga to Br and In to I, are correlated in these valence bases with no counterpoise correction, which overbinds their saddles and complexes (by up to 26 kJ/mol, or 39%, in a few tests in MP2).", "thermal_terms": "Ideal gases at 1 bar, of rigid rotors with unscaled harmonic vibrations, each in one conformer. The entropy of modes under about 100 cm⁻¹ is damped by Grimme's formula. All the methods share these terms.", "rates": "Transition-state theory from the free reactants over each saddle, with Eckart's tunnelling. That is in series with their meeting, as hard spheres 5 Å across, and with the products' parting, by detailed balance with such a meeting (or for a single product, with its falling apart at kT/h). They're forward rates, in the limit of high pressure, with any complex in a steady state. An error of 10 kJ/mol changes one eightfold at 300 °C. The shared entropies' error can be tenfold too, and isn't in the spread."}, "known_errors": ["Against measurements on small molecules, ωB97M-V missed three of our five marks. Its reaction enthalpies are off by 7 kJ/mol on average (8%) in 27 cases with no transition metal, which passed, and by 20 (24%) in 14 with one, which missed. Its 16 rates of abstraction are off threefold on average, which passed. Its 12 other rates are off twentyfold, and their changes between like cases by 106%, which missed. The worst are its only two of transition metals: Ti(NMe2)4 with NH3 is ten million times too slow, for no known reason, and Fe(CO)4 with H2, which changes spin, 20,000 times too fast. Its 20 activation energies are off by 7 kJ/mol (42%), which missed. In that order CCSD(T), which lacks that Ti case, is off by 6%, 16%, elevenfold, eightfold and 21%. Four more cases have no calculated rate. Nearly all the rates are of silanes and germanes, and none is of Mo, W, Ru, Rh or Ir, nor of an exchange between centres, a silylation, an addition to an oxo or a transfer of O.", "In 47 random cases with a rate, most of them small, a separate search from other random starts gave one over ten times higher in 1 (2%), by 300,000 times, and over ten times lower in 2.", "DFT refines only the potential's lowest saddle for a stage, unless that fails. "], "molecules": {"RuF5": {"spin": "quartet", "reacting_bonds": ["Ru–F 1.83 Å, order 0.89"], "charges_e": ["Ru +1.02"], "dipole_D": 0.68, "symmetry_number": 4}, "BCl3": {"spin": "singlet", "reacting_bonds": ["B–Cl 1.74 Å, order 1.33"], "charges_e": ["B +0.16"], "dipole_D": 0.0, "symmetry_number": 6}, "RuClF4": {"spin": "quartet", "reacting_bonds": ["Ru–Cl 2.14 Å, order 1.23"], "charges_e": ["Ru +0.91"], "dipole_D": 0.94, "symmetry_number": 4}, "BCl2F": {"spin": "singlet", "reacting_bonds": ["B–F 1.32 Å, order 1.27"], "charges_e": ["B +0.25"], "dipole_D": 0.28, "symmetry_number": 2}}, "reaction_enthalpy_at_298_K_kJ_mol": {"ωB97M-V": -121.1, "PW6B95-D3(BJ)": -127.8, "PBE0-D3(BJ)": -121.4, "r²SCAN-D4": -118.4, "CCSD(T)": -130.8, "range": "12.4 kJ/mol, 10% of their mean size", "signs": "agree"}, "of_which_zero_point_kJ_mol": 1.6, "reaction_entropy_at_298_K_J_mol_K": 6.4, "ωB97M-V_reaction_free_energy_at_1_bar_kJ_mol": {"100 °C": -123.4, "200 °C": -124.1, "300 °C": -124.6, "400 °C": -125.2}, "paths": [{"whole_spin": "quartet", "tries": 192, "path": "The lowest that one search found. A lower one may exist.", "another_search": "Those tries were in two searches, and the other's path is 0.1 powers of ten slower at 300 °C in ωB97M-V.", "stages": [{"no_barrier": "On the potential the free reactants can fall together into the products' complex with no barrier. ωB97X-D3(BJ) single points at 19 places on that approach, from +10 to -124 kJ/mol over those molecules in their lowest spins, show none over 4 kJ/mol, though one between two of them wouldn't show, and that functional and basis tend to bind more than ωB97M-V does."}], "lowest_complexes_found": [{"what": "the products' complex", "enthalpy_over_the_free_reactants_at_298_K_kJ_mol": {"ωB97M-V": -130.2, "PW6B95-D3(BJ)": -131.0, "PBE0-D3(BJ)": -123.3, "r²SCAN-D4": -133.1, "range": "9.8 kJ/mol, 8% of their mean size", "signs": "agree"}, "entropy_at_298_K_J_mol_K": -151.8, "parting": ["Ru–F 2.24 Å, order 0.20", "B–Cl 3.08 Å, order 0.05"], "forming": ["Ru–Cl 2.23 Å, order 1.08", "B–F 1.37 Å, order 0.95"], "charge_on_the_first_reactants_atoms_e": -0.07, "spin_on_them": 2.81}]}], "rates": {"no_saddle": "The methods enter only by the reaction's free energy, so their agreement says nothing of the rate's error.", "°C": [100, 200, 300, 400], "log10_rate_constant_cm3_per_molecule_and_s": {"hard spheres": [-9.6, -9.5, -9.5, -9.5]}, "ωB97M-V_log10_chance_per_collision": [0.0, 0.0, 0.0, 0.0], "ωB97M-V_limited_at_300_°C_by": "the reactants' meeting, so this is only a ceiling, and the need to line up can make the real rate far lower"}, "run_times": ["search over shapes, conformers and spins, with the learned potential OrbMol-v2, 4 runs (4 to 6 atoms): 11 to 32 s each on 4 vCPUs (AMD EPYC).", "ωB97X-D3(BJ) relaxations and vibrations, and single points in four functionals, in PySCF, 2 runs (6 atoms): 4,537 to 6,607 s each on 16 vCPUs (AMD EPYC).", "ωB97X-D3(BJ) relaxations and vibrations, and single points in four functionals, in PySCF, 2 runs (4 atoms): 60 to 66 s each on 4 vCPUs (AMD EPYC).", "search for a reaction's path, with the learned potential OrbMol-v2, 2 runs (10 atoms): 127 to 402 s each on 16 vCPUs (AMD EPYC, Intel Xeon).", "ωB97X-D3(BJ) saddle search and vibrations, and single points in four functionals, in PySCF (10 atoms): 4,074 s on 16 vCPUs (AMD EPYC).", "ωB97X-D3(BJ) relaxation of a complex, its vibrations, and single points in four functionals, in PySCF, 4 runs (10 atoms): 1,894 to 2,902 s each on 16 vCPUs (AMD EPYC, Intel Xeon).", "ωB97X-D3(BJ) single points along a path, in PySCF (10 atoms): 1,221 s on 16 vCPUs (AMD EPYC).", "CCSD(T) in a triple-zeta basis, and MP2 in that and a quadruple-zeta one, in PySCF, 2 runs (6 atoms): 1,750 to 3,148 s each on 16 vCPUs (AMD EPYC).", "CCSD(T) in a triple-zeta basis, and MP2 in that and a quadruple-zeta one, in PySCF, 2 runs (4 atoms): 59 to 63 s each on 4 vCPUs (AMD EPYC)."]}